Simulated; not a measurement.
{"property": "nucleation of a metal on a surface: a small cluster, flat against heaped", "metal": "Mn", "atoms": 3, "substrate": "bare AlN(10-10)", "series": ["Mn clusters on bare AlN(10-10), by the number of atoms", "Clusters of 3 atoms on bare AlN(10-10), by the metal", "Clusters of 3 Mn atoms, by the substrate"], "slab": "The slab was cut from the bulk crystal, with 4 bilayers and a bare, relaxed back. The lowest 2 are held. Its cell has 96 atoms.", "method": "Plane-wave PAW DFT, with a dipole correction, a 2×2 k-mesh and 0.03 eV of Gaussian smearing, from which the energies are extrapolated to none. r²SCAN+rVV10 (cutoff 510 eV) chose the structures. PBEsol (510 eV) and rev-vdW-DF2 (510 eV) relaxed those again wherever they give a value, with no wider search. All are on r²SCAN+rVV10's lattice. In the DFT code each final energy had a search for lower electronic states with collinear spins, which doesn't try every magnetic order. There is no spin–orbit, zero-point or thermal term, and no vibrations were calculated. The free atom is in each method's lowest state, which needn't be the real atom's.", "search": "The learned potentials PET-MAD-S v1.6.0 and PET-OMat-S v1.0.0 (with D3) and a third one relaxed 370 random, grown and altered starts, and any that split or came within 4.3 Å of its periodic image was dropped. r²SCAN+rVV10 at 450 eV on a 1×1 k-mesh shifted off Γ began to relax 14 of their low structures, and went on with 8, of which 3 had the full settings. A potential also chose some of the relaxations' steps, but every structure here ends on DFT's own forces (at most 0.06 eV/Å, or 0.08 in the other relaxed methods).", "definitions": "A cluster is heaped if an atom sits on top of others, or stands over 1.2 Å above one and clearly further from the slab, so an upright one counts. Any other is called flat, and can be tilted, puckered or even three-dimensional. Either may be a saddle. One under which a bond of the slab has parted counts apart, as reacted. Reactions, alloying and defects weren't searched for. But for their difference, the energies are of the lower of flat and heaped, and a positive binding is a gain.", "known_errors": "This method missed our own marks against measurements. In r²SCAN+rVV10, dimers' binding on metals had a median error of 47% (0.09 eV; always guessing the measured median gives 34%), too strong in 6 of 14, with the right sign in 10 of 11 changes over 0.1 eV. Lone atoms' binding, nearly all on metals, had a median error of 26% (0.53 eV; always guessing the measured median gives 15%), too strong in 21 of 26, with the right sign in 48 of 62 changes over 0.1 eV. Whether the flat cluster of six is the lower gave the observed wetting in 50 of 59 pairs, and wrongly said 'wets' in 9 and 'does not wet' in 0, while guessing that metals alone are wetted gets 50. No nitride, silica or passivated face was among these. A search of twice the effort from another seed, on 25 random pairs of this sort, ended over 0.1 eV lower for 8 of 129 structures and as much higher for 1 (by at most 1.2 eV, or 11% of that one's binding against free atoms). It found 6 forms that the first hadn't, and missed 3. With a denser mesh (and a metal one layer thicker) or a wider sheet, the binding per atom of 12 clusters of four against free atoms moved by at most 0.09 eV (2%). Heaped less flat moved by at most 0.11 eV (10% of its mean size), but for one case whose new search missed the lowest heap, by 2.0 eV.", "doubts": ["Some of these results are doubtful; see the notes after them."], "note": "Its flat form's atoms differ in height by 0.9 Å, so that form isn't a level layer.", "energies_eV": {"heaped less flat, for the whole cluster (positive if flat is lower)": {"r²SCAN+rVV10": 0.17, "PBEsol": 0.48, "rev-vdW-DF2": 0.45}, "binding per atom, against lone adatoms": {"r²SCAN+rVV10": 0.18, "PBEsol": 0.48, "rev-vdW-DF2": 0.33}, "binding of the last atom, against a lone adatom": {"r²SCAN+rVV10": 0.01, "PBEsol": 0.55, "rev-vdW-DF2": 0.42}, "binding per atom, against free atoms": {"r²SCAN+rVV10": 2.45, "PBEsol": 2.83, "rev-vdW-DF2": 2.43}}, "agreement_on_the_sign": {"heaped less flat, for the whole cluster (positive if flat is lower)": "all 3 methods agree", "binding per atom, against lone adatoms": "all 3 methods agree"}, "changes_of_form": ["Of the heaped structures that r²SCAN+rVV10 followed, 3 became flat. So the one that is given may be barely stable, or a saddle."], "structures_in_r²SCAN+rVV10": {"surface_cell_ang": [[10.56, 0.0], [-4.69, 8.77]], "flat": {"shape": "planar", "raised_atoms": 0, "distances_between_neighbours_ang": [2.64, 2.75], "each_atom's_nearest_in_the_slab_ang": ["N 2.13, N 2.13", "Al 2.91, Al 2.91", "N 2.17, N 2.17"], "heights_over_the_clean_slab's_highest_atom_but_H_ang": [1.55, 2.43, 1.62], "largest_move_of_a_slab_atom_but_H_ang": 0.26, "bader_charge_e": 0.9, "atoms'_Hirshfeld_moments_muB": [4.7, 4.4, -4.6], "moment_of_the_cell_muB": 4.0, "work_function_eV": 3.82, "binding_within_the_cluster_lifted_off_and_frozen_eV": 1.25, "binding_of_that_frozen_cluster_to_the_slab_eV": 6.09, "distance_to_its_periodic_image_ang": 4.8, "atoms_from_its_middle_ang": ["Mn -1.21 2.27 -0.32", "Mn 0.01 -0.03 0.56", "Mn 1.20 -2.24 -0.25"], "nearest_slab_atoms_ang": ["N 0.06 2.97 -1.87", "N -2.51 1.60 -1.87", "N 2.44 -1.48 -1.84", "N -0.13 -2.85 -1.84", "Al -1.49 2.79 -2.87", "Al 0.85 -1.59 -2.81", "Al 0.96 1.34 -1.82", "Al -1.65 -0.05 -1.82", "Al 3.31 -3.09 -1.93", "Al 0.72 -4.47 -1.93", "N -0.03 0.06 -2.78"]}, "heaped": {"shape": "planar", "raised_atoms": 1, "distances_between_neighbours_ang": [2.59, 2.62], "each_atom's_nearest_in_the_slab_ang": ["N 2.19, N 2.20", "N 2.13, N 2.14", "Al 3.53"], "heights_over_the_clean_slab's_highest_atom_but_H_ang": [1.48, 1.58, 3.22], "largest_move_of_a_slab_atom_but_H_ang": 0.28, "bader_charge_e": 1.2, "atoms'_Hirshfeld_moments_muB": [4.4, 4.4, -5.0], "moment_of_the_cell_muB": 3.0, "highest_filled_and_lowest_empty_level_on_the_mesh_from_the_vacuum_eV": [-4.33, -3.39], "binding_within_the_cluster_lifted_off_and_frozen_eV": 1.56, "binding_of_that_frozen_cluster_to_the_slab_eV": 5.61, "distance_to_its_periodic_image_ang": 6.0, "atoms_from_its_middle_ang": ["Mn 0.92 -1.75 -0.62", "Mn -0.94 1.76 -0.51", "Mn 0.02 -0.01 1.13"], "nearest_slab_atoms_ang": ["N -2.31 1.25 -2.07", "N 0.25 2.62 -2.07", "N 0.01 -3.09 -2.08", "N 2.57 -1.73 -2.08", "Al 1.03 -1.93 -3.13", "Al -1.32 2.48 -3.04", "Al -1.46 -0.42 -2.06", "Al 1.16 0.98 -2.06", "N 0.15 -0.28 -3.05", "Al 0.86 -4.72 -2.13", "Al 3.45 -3.33 -2.14"]}}, "lone_adatom": {"binding_against_the_free_atom_eV": {"r²SCAN+rVV10": 2.27, "PBEsol": 2.35, "rev-vdW-DF2": 2.1}, "in_r²SCAN+rVV10": {"each_atom's_nearest_in_the_slab_ang": ["N 2.04"], "heights_over_the_clean_slab's_highest_atom_but_H_ang": [1.79], "largest_move_of_a_slab_atom_but_H_ang": 0.29, "bader_charge_e": 0.18, "atoms'_Hirshfeld_moments_muB": [5.0], "moment_of_the_cell_muB": 5.0, "highest_filled_and_lowest_empty_level_on_the_mesh_from_the_vacuum_eV": [-4.53, -2.7]}}, "free_atom's_unpaired_electrons": {"r²SCAN+rVV10": 5.0, "PBEsol": 5.0, "rev-vdW-DF2": 5.0, "HSE06+D3(BJ)": 5.0}, "clean_slab_in_r²SCAN+rVV10": {"band_edges_from_the_vacuum_on_a_2x2_mesh_through_Gamma_eV": [-5.83, -2.68]}, "other_runs": "Those of the lone adatom, the clean slab and the other references are in this pair's record of two atoms, and each smaller cluster's in its own.", "notes_on_the_results": {"doubts": ["The program questioned the state or energy of the flat cluster of 2 in r²SCAN+rVV10 (unconfirmed_state)."]}, "run_times": ["relaxations with a learned potential, and not DFT, 3 runs (99 atoms): 1 to 13 s each on one shared H100.", "search for a cluster's structures on the learned potential PET-MAD-S v1.6.0 (99 atoms): 387 s on 8 vCPUs (AMD EPYC).", "search for a cluster's structures on the learned potential PET-OMat-S v1.0.0 (99 atoms): 299 s on 8 vCPUs (Intel Xeon).", "r²SCAN+rVV10 points of a first look at a cluster, in the DFT code, 5 runs (99 atoms): 146 to 285 s each on 8 vCPUs (AMD EPYC 9755, Intel Xeon).", "r²SCAN+rVV10 points of a first look at a cluster (first steps chosen on PET-MAD-S v1.6.0, corrected to them), in the DFT code, 6 runs (99 atoms): 119 to 327 s each on 8 vCPUs (AMD EPYC 9755, Intel Xeon).", "r²SCAN+rVV10 points of a first look at a cluster (first steps chosen on PET-OMat-S v1.0.0, corrected to them), in the DFT code, 3 runs (99 atoms): 137 to 213 s each on 8 vCPUs (AMD EPYC 9755).", "r²SCAN+rVV10 points that relax a cluster, in the DFT code, 3 runs (99 atoms): 63 to 766 s each on 8 vCPUs (AMD EPYC, AMD EPYC 9755).", "r²SCAN+rVV10 points that relax a cluster (first steps chosen on PET-OMat-S v1.0.0, corrected to them), in the DFT code, 3 runs (99 atoms): 99 to 992 s each on 8 vCPUs (AMD EPYC, Intel Xeon).", "r²SCAN+rVV10 points that relax a cluster (first steps chosen on PET-MAD-S v1.6.0, corrected to them), in the DFT code, 2 runs (99 atoms): 215 to 992 s each on 8 vCPUs (AMD EPYC 9755).", "r²SCAN+rVV10 points that relax a cluster, with the search for lower states, in the DFT code (99 atoms): 631 s on 16 vCPUs (Intel Xeon).", "r²SCAN+rVV10 points that relax a cluster, with the search for lower states (first steps chosen on PET-OMat-S v1.0.0, corrected to them), in the DFT code (99 atoms): 755 s on 16 vCPUs (AMD EPYC).", "r²SCAN+rVV10 points that relax a cluster, with the search for lower states (first steps chosen on PET-MAD-S v1.6.0, corrected to them), in the DFT code (99 atoms): 1,660 s on 16 vCPUs (Intel Xeon).", "PBEsol points that relax a cluster, with the search for lower states (first steps chosen on PET-OMat-S v1.0.0, corrected to them), in the DFT code (99 atoms): 246 s on 16 vCPUs (AMD EPYC 9755).", "rev-vdW-DF2 points that relax a cluster, with the search for lower states (first steps chosen on PET-OMat-S v1.0.0, corrected to them), in the DFT code (99 atoms): 652 s on 16 vCPUs (Intel Xeon).", "r²SCAN+rVV10 single points of a cluster lifted off its slab, with the search for lower states, in the DFT code, 2 runs (3 atoms): 155 to 252 s each on 8 vCPUs (AMD EPYC, Intel Xeon).", "PBEsol points that relax a cluster, with the search for lower states (first steps chosen on PET-MAD-S v1.6.0, corrected to them), in the DFT code (99 atoms): 371 s on 16 vCPUs (Intel Xeon 6975P-C).", "rev-vdW-DF2 points that relax a cluster, with the search for lower states (first steps chosen on PET-MAD-S v1.6.0, corrected to them), in the DFT code (99 atoms): 417 s on 16 vCPUs (Intel Xeon 6975P-C)."]}